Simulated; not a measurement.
{"series": "Paramagnetic pairs with C on a site of Si in 4H-SiC, at the charge +1", "what_changes": "its partner (a small v is a vacancy)", "about": "These values are gathered from the members' own records, and the series may have further members that aren't given here. A pair of members is compared in the methods that have both. The methods disagree on it if two put it in opposite orders, each by more than any stated margin, and it's otherwise too close to tell if one is within that margin. Signs are counted likewise. A percentage is null where the mean size is within the margin. Agreement between methods doesn't show that they're right.", "quantities": [{"quantity": "the principal hyperfine coupling of ¹³C, for the shell and along the axis where it's largest in HSE06, in MHz", "methods_and_checks": ["These are calculated by DFT in VASP, in HSE06, a dielectric-dependent PBE0, r²SCAN and PBEsol, all at HSE06's static structure, with no spin–orbit coupling. Even in the hybrids, a small isotropic part can be off by tens of per cent or more for that reason, as each record's tests on radicals show. Each cell has one k-point. For the same spin density a coupling goes as 1/S. Against measured couplings, HSE06's median error in size was 7% for nuclei other than transition-metal guests' own, which passed our check, and 39% for those, which missed it: d³ and d⁵ ions were too small, and the d⁷ and d⁸ ions of Co, Ni and Cu too large."], "members": [{"member": "C_Si, S = 1/2", "note": "on the quasi-cubic site of Si and the quasi-cubic site of Si", "HSE06": 221.0, "DD-PBE0": 209.0, "r²SCAN": 280.0, "PBEsol": 176.0}, {"member": "C_i, S = 1/2", "note": "on the quasi-cubic site of Si", "HSE06": 238.0, "DD-PBE0": 221.0, "r²SCAN": 298.0, "PBEsol": 180.0}, {"member": "Mg_Si, S = 3/2", "note": "on the hexagonal site of Si and the quasi-cubic site of Si; another state is close", "HSE06": 76.1, "DD-PBE0": 72.3, "r²SCAN": 94.5, "PBEsol": 62.6}, {"member": "O_C, S = 1/2", "note": "on the hexagonal site of C and the quasi-cubic site of Si", "HSE06": 230.0, "DD-PBE0": 209.0, "r²SCAN": 291.0, "PBEsol": 161.0}, {"member": "S_C, S = 1/2", "note": "on the hexagonal site of C and the quasi-cubic site of Si", "HSE06": 226.0, "DD-PBE0": 207.0, "r²SCAN": 288.0, "PBEsol": 163.0}, {"member": "Si_C, S = 1/2", "note": "on the hexagonal site of C and the quasi-cubic site of Si", "HSE06": 43.7, "DD-PBE0": 40.5, "r²SCAN": 51.6, "PBEsol": 33.9}], "agreement": {"margin": 1.0, "all methods": {"on_each_member's_sign": {"agree": 6, "disagree": 0}, "on_each_pair's_order": {"agree": 12, "disagree": 3}}, "DD-PBE0 against HSE06": {"on_each_member's_sign": {"agree": 6, "disagree": 0}, "on_each_pair's_order": {"agree": 13, "disagree": 1, "too_close_to_tell": 1}, "mean_difference": -12.7, "mean_absolute_difference_as_percent_of_the_mean_size": 7.3, "mean_absolute_difference_in_changes_between_members_as_percent_of_their_mean_size": 9.7}, "r²SCAN against HSE06": {"on_each_member's_sign": {"agree": 6, "disagree": 0}, "on_each_pair's_order": {"agree": 15, "disagree": 0}, "mean_difference": 44.7, "mean_absolute_difference_as_percent_of_the_mean_size": 25.9, "mean_absolute_difference_in_changes_between_members_as_percent_of_their_mean_size": 27.8}, "PBEsol against HSE06": {"on_each_member's_sign": {"agree": 6, "disagree": 0}, "on_each_pair's_order": {"agree": 12, "disagree": 3}, "mean_difference": -43.1, "mean_absolute_difference_as_percent_of_the_mean_size": 25.0, "mean_absolute_difference_in_changes_between_members_as_percent_of_their_mean_size": 31.8}}}, {"quantity": "the principal hyperfine coupling of ²⁹Si, for the shell and along the axis where it's largest in HSE06, in MHz", "methods_and_checks": ["These are calculated by DFT in VASP, in HSE06, a dielectric-dependent PBE0, r²SCAN and PBEsol, all at HSE06's static structure, with no spin–orbit coupling. Even in the hybrids, a small isotropic part can be off by tens of per cent or more for that reason, as each record's tests on radicals show. Each cell has one k-point. For the same spin density a coupling goes as 1/S. Against measured couplings, HSE06's median error in size was 7% for nuclei other than transition-metal guests' own, which passed our check, and 39% for those, which missed it: d³ and d⁵ ions were too small, and the d⁷ and d⁸ ions of Co, Ni and Cu too large."], "members": [{"member": "C_Si, S = 1/2", "note": "on the quasi-cubic site of Si and the quasi-cubic site of Si", "HSE06": 36.1, "DD-PBE0": 32.6, "r²SCAN": 36.2, "PBEsol": 26.1}, {"member": "C_i, S = 1/2", "note": "on the quasi-cubic site of Si", "HSE06": -68.3, "DD-PBE0": -67.1, "r²SCAN": -71.6, "PBEsol": -63.3}, {"member": "Mg_Si, S = 3/2", "note": "on the hexagonal site of Si and the quasi-cubic site of Si; another state is close", "HSE06": 18.4, "DD-PBE0": 16.6, "r²SCAN": 18.0, "PBEsol": 12.4}, {"member": "O_C, S = 1/2", "note": "on the hexagonal site of C and the quasi-cubic site of Si", "HSE06": -80.4, "DD-PBE0": -78.9, "r²SCAN": -84.3, "PBEsol": -74.2}, {"member": "S_C, S = 1/2", "note": "on the hexagonal site of C and the quasi-cubic site of Si", "HSE06": -59.2, "DD-PBE0": -58.1, "r²SCAN": -61.8, "PBEsol": -55.1}, {"member": "Si_C, S = 1/2", "note": "on the hexagonal site of C and the quasi-cubic site of Si", "HSE06": -104.0, "DD-PBE0": -100.0, "r²SCAN": -126.0, "PBEsol": -96.6}], "agreement": {"margin": 1.0, "all methods": {"on_each_member's_sign": {"agree": 6, "disagree": 0}, "on_each_pair's_order": {"agree": 15, "disagree": 0}}, "DD-PBE0 against HSE06": {"on_each_member's_sign": {"agree": 6, "disagree": 0}, "on_each_pair's_order": {"agree": 15, "disagree": 0}, "mean_difference": 0.417, "mean_absolute_difference_as_percent_of_the_mean_size": 3.6, "mean_absolute_difference_in_changes_between_members_as_percent_of_their_mean_size": 4.7}, "r²SCAN against HSE06": {"on_each_member's_sign": {"agree": 6, "disagree": 0}, "on_each_pair's_order": {"agree": 15, "disagree": 0}, "mean_difference": -5.35, "mean_absolute_difference_as_percent_of_the_mean_size": 8.8, "mean_absolute_difference_in_changes_between_members_as_percent_of_their_mean_size": 12.1}, "PBEsol against HSE06": {"on_each_member's_sign": {"agree": 6, "disagree": 0}, "on_each_pair's_order": {"agree": 15, "disagree": 0}, "mean_difference": 1.12, "mean_absolute_difference_as_percent_of_the_mean_size": 10.6, "mean_absolute_difference_in_changes_between_members_as_percent_of_their_mean_size": 12.4}}}]}